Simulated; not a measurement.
{"series": "Ordered monolayers: R–PO(OH)₂ → RPO₃H* + H*; bare rutile SnO₂(110); 1.86 molecules per nm²", "what_changes": "the tail", "about": "These values are gathered from the members' own records, and the series may have further members that aren't given here. A pair of members is compared in the methods that have both. The methods disagree on it if two put it in opposite orders, each by more than any stated margin, and it's otherwise too close to tell if one is within that margin. Signs are counted likewise. A percentage is null where the mean size is within the margin. Agreement between methods doesn't show that they're right.", "quantities": [{"quantity": "the energy of the equation, per molecule, in eV", "methods_and_checks": ["Plane-wave PAW DFT in VASP 6.6.1, at 0 K with no vibrations. rev-vdW-DF2 relaxed the structures, and r²SCAN+rVV10, optB88-vdW and BEEF-vdW are single points on those. These calculations missed our marks against measured monolayers, as their changes of work function are off by 69 to 87%, mostly too negative, and their energies are unchecked. A second, harder search of 55 random layers found a packing over 0.1 eV lower for 3 of them, by up to 0.3 eV (16%). It moved their changes of work function, which depend strongly on the packing, by about 0.14 eV (12%) on average, and by up to 1.6 eV."], "members": [{"member": "R = 1H,1H,2H,2H-perfluorohexyl", "note": "Protons moved as it relaxed. In each cell the molecules have given 4 to the face, where by the equation they give 2. The values are of the relaxed structure.", "rev-vdW-DF2": -4.29, "r²SCAN+rVV10": -4.97, "optB88-vdW": -4.66, "BEEF-vdW": -3.67}, {"member": "R = pentafluorophenyl", "note": "Protons moved as it relaxed. In each cell the molecules have given 4 to the face, where by the equation they give 2. The values are of the relaxed structure.", "rev-vdW-DF2": -4.02, "r²SCAN+rVV10": -4.64, "optB88-vdW": -4.27, "BEEF-vdW": -3.46}, {"member": "R = 1H,1H,2H,2H-perfluorodecyl", "note": "Protons moved as it relaxed. In each cell the molecules have given 4 to the face, where by the equation they give 2. The values are of the relaxed structure.", "rev-vdW-DF2": -4.4, "r²SCAN+rVV10": -5.12, "optB88-vdW": -4.91, "BEEF-vdW": -3.9}], "agreement": {"margin": 0.1, "all methods": {"on_each_member's_sign": {"agree": 3, "disagree": 0}, "on_each_pair's_order": {"agree": 3, "disagree": 0}}, "r²SCAN+rVV10 against rev-vdW-DF2": {"on_each_member's_sign": {"agree": 3, "disagree": 0}, "on_each_pair's_order": {"agree": 3, "disagree": 0}, "mean_difference": -0.673, "mean_absolute_difference_as_percent_of_the_mean_size": 15.9, "mean_absolute_difference_in_changes_between_members_as_percent_of_their_mean_size": 26.3}, "optB88-vdW against rev-vdW-DF2": {"on_each_member's_sign": {"agree": 3, "disagree": 0}, "on_each_pair's_order": {"agree": 3, "disagree": 0}, "mean_difference": -0.377, "mean_absolute_difference_as_percent_of_the_mean_size": 8.9, "mean_absolute_difference_in_changes_between_members_as_percent_of_their_mean_size": 68.4}, "BEEF-vdW against rev-vdW-DF2": {"on_each_member's_sign": {"agree": 3, "disagree": 0}, "on_each_pair's_order": {"agree": 3, "disagree": 0}, "mean_difference": 0.56, "mean_absolute_difference_as_percent_of_the_mean_size": 13.2, "mean_absolute_difference_in_changes_between_members_as_percent_of_their_mean_size": 31.6}}}, {"quantity": "the change of work function, in eV", "methods_and_checks": ["Plane-wave PAW DFT in VASP 6.6.1, at 0 K with no vibrations. rev-vdW-DF2 relaxed the structures, and r²SCAN+rVV10, optB88-vdW and BEEF-vdW are single points on those. These calculations missed our marks against measured monolayers, as their changes of work function are off by 69 to 87%, mostly too negative, and their energies are unchecked. A second, harder search of 55 random layers found a packing over 0.1 eV lower for 3 of them, by up to 0.3 eV (16%). It moved their changes of work function, which depend strongly on the packing, by about 0.14 eV (12%) on average, and by up to 1.6 eV."], "members": [{"member": "R = 1H,1H,2H,2H-perfluorohexyl", "note": "Protons moved as it relaxed. In each cell the molecules have given 4 to the face, where by the equation they give 2. The values are of the relaxed structure.", "rev-vdW-DF2": -0.06, "r²SCAN+rVV10": -0.08, "optB88-vdW": -0.06, "BEEF-vdW": 0.01}, {"member": "R = pentafluorophenyl", "note": "Protons moved as it relaxed. In each cell the molecules have given 4 to the face, where by the equation they give 2. The values are of the relaxed structure.", "rev-vdW-DF2": -0.04, "r²SCAN+rVV10": -0.07, "optB88-vdW": -0.03, "BEEF-vdW": 0.06}, {"member": "R = 1H,1H,2H,2H-perfluorodecyl", "note": "Protons moved as it relaxed. In each cell the molecules have given 4 to the face, where by the equation they give 2. The values are of the relaxed structure.", "rev-vdW-DF2": -0.04, "r²SCAN+rVV10": -0.05, "optB88-vdW": -0.03, "BEEF-vdW": 0.04}], "agreement": {"margin": 0.3, "all methods": {"on_each_member's_sign": {"agree": 0, "disagree": 0, "too_close_to_tell": 3}, "on_each_pair's_order": {"agree": 0, "disagree": 0, "too_close_to_tell": 3}}, "r²SCAN+rVV10 against rev-vdW-DF2": {"on_each_member's_sign": {"agree": 0, "disagree": 0, "too_close_to_tell": 3}, "on_each_pair's_order": {"agree": 0, "disagree": 0, "too_close_to_tell": 3}, "mean_difference": -0.02, "mean_absolute_difference_as_percent_of_the_mean_size": null, "mean_absolute_difference_in_changes_between_members_as_percent_of_their_mean_size": null}, "optB88-vdW against rev-vdW-DF2": {"on_each_member's_sign": {"agree": 0, "disagree": 0, "too_close_to_tell": 3}, "on_each_pair's_order": {"agree": 0, "disagree": 0, "too_close_to_tell": 3}, "mean_difference": 0.00667, "mean_absolute_difference_as_percent_of_the_mean_size": null, "mean_absolute_difference_in_changes_between_members_as_percent_of_their_mean_size": null}, "BEEF-vdW against rev-vdW-DF2": {"on_each_member's_sign": {"agree": 0, "disagree": 0, "too_close_to_tell": 3}, "on_each_pair's_order": {"agree": 0, "disagree": 0, "too_close_to_tell": 3}, "mean_difference": 0.0833, "mean_absolute_difference_as_percent_of_the_mean_size": null, "mean_absolute_difference_in_changes_between_members_as_percent_of_their_mean_size": null}}}]}